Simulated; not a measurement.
{"formula": "Cd2GeP4", "space_group": "Pnma", "property": "band gap", "method": {"name": "HSE06, without phonons or spin–orbit coupling, but for the values that name the coupling", "program": "dft", "known_error": "In our tests on 150 semiconductors to which it gave 1 to 4 eV, HSE06 missed the measured gap by 0.3 eV on average, and was up to about 1 eV too narrow in ionic ones."}, "notes": ["HSE06's band edges were sought on its k-mesh, at points where the ground state's bands lie at or near their edges, and where its own levels pointed to a narrower gap. So a place that symmetry doesn't fix is usually taken from those bands, and is only rough.", "Coordinates of k are in the reciprocal axes of the conventional cell."], "values": {"band_gap_eV": 1.26, "gap_type": "indirect", "valence_top_at": "Γ", "conduction_bottom_at": "near k = (0.41, 0, 0.03)", "least_direct_gap_eV": 1.64, "least_direct_gap_at": "near k = (0, 0.03, 0.37)", "band_gap_with_spin_orbit_eV": 1.26}, "structure": {"cell": {"a": 7.056, "b": 7.043, "c": 12.35}, "sites": [["Cd", "8d", 0.0914, 0.0185, 0.1331], ["Ge", "4c", 0.418, 0.25, 0.9206], ["P", "4c", 0.0959, 0.25, 0.4168], ["P", "4c", 0.0992, 0.25, 0.9621], ["P", "8d", 0.0433, 0.5151, 0.6708]], "relaxed_in": "r²SCAN", "starting_structure": "a guess, made by putting other elements into another crystal's structure, and relaxing or resizing it with learned potentials"}, "ground_state": {"method": "r²SCAN", "program": "dft", "energy_above_hull_meV_per_atom": 31, "band_gap_eV": 0.86, "magnetic_order": "none"}, "notes_on_the_results": {"notes": ["Spin–orbit coupling doesn't change the gap in r²SCAN on this structure, and so is taken not to change HSE06's."]}, "run_times": {"this_property": ["HSE06 single point with band energies (28 atoms, 24 k-points, bands at 8 k-points): 55 s on 32 vCPUs (AMD EPYC).", "r²SCAN+SOC single point with band energies (28 atoms, 36 k-points, with a search for the band edges over many further k-points): 43 s on 16 vCPUs (AMD EPYC).", "Together these used 41 vCPU-minutes.", "Of these, the runs added for a study of the band edges with spin–orbit coupling (methods run: r²SCAN+SOC) used 11 vCPU-minutes.", "A calculation may also rest on runs that weren't added for it."]}}